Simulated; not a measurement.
{"material": "Pnma Sb₂Se₃(100) on F-43m AlP(100)", "family": "junctions of semiconductors and insulators", "design": {"substrate": "AlP", "film": "Sb2Se3", "fit": 1}, "method": "One abrupt interface between two stoichiometric slabs in vacuum, at 0 K, with the film strained to the substrate. Indices are on the axes of each space group's standard setting. Each crystal was relaxed beforehand in r²SCAN+rVV10 in VASP. The learned potential PET-MAD ranked its faces and endings, and with D3 chose the arrangement, and but for magnetic metals and some other magnets set the film's thinning and inner displacements and each slab's far face, which DFT holds as they are. r²SCAN+rVV10 in our DFT code (PAW, 480 eV, dipole correction) relaxed up to 6 Å on each side of the interface, and the same atoms of each slab alone, for up to three pairs of endings. The values are those of the pair with the highest work of separation less the cost of its two cuts, which is the potential's less what the bare slabs gain in DFT. Band edges are those of the unstrained bulk crystals in HSE06, plus any spin–orbit shift from r²SCAN in VASP, lined up by the atoms' potentials in each slab's middle, and followed to the interface along any field there.", "check_against_measurements": {"summary": "The valence offsets were compared with published measurements on 103 pairs, whatever face was measured, and the conduction offsets on 40, many of them derived from measured gaps. They were 0.91 and 0.93 eV off (root mean square). Half of the valence offsets were within 0.38 eV, but 19 missed by over 1 eV, and the worst by 3.9 eV. Sorted afterwards, those with a face that is said to be made neutral by a partly filled plane, or with a warning of a field, did no better than predicting no change, and those with a gap of over 6 eV were about 1.2 eV off. The work and the dipole are unchecked. About a fifth of the library was added after this comparison: most of its magnets, ordered alloys and semimetals, every crystal of over 24 atoms, and those with Pr, Nd or a noble gas.", "properties": {"valence offset": {"bar": "missed, with a mean error in a change of 0.92 eV, against a bar of 0.35 and 1.76 for predicting no change", "least_change_taken_as_resolved": "0.95 eV"}, "conduction offset": {"bar": "missed, with a mean error in a change of 0.70 eV, against a bar of 0.35 and 1.42 for predicting no change", "least_change_taken_as_resolved": "0.95 eV"}}}, "known_limit": "Our DFT code often warns that a k-mesh, which is shifted off Γ, lacks the crystal's symmetry. For 107 bulk crystals with that warning, the HSE06 gaps were within 0.1 eV of VASP's. Its effect on the slabs is untested.", "warnings": ["Nothing tests how far the two crystals would react in time, or whether this interface could be grown. Other faces, endings or oxygen contents can give very different values."], "caution": "Some of these results are doubtful; see the notes after them.", "substrate": {"formula": "AlP", "space_group": "F-43m", "lattice_lengths_A": [5.464, 5.464, 5.464], "face": "(100)", "cells_in_the_ending": 2, "outer_planes_before_relaxing": "Al, P₂ at 1.4 Å, Al₂ at 2.7 Å", "on_the_relaxed_bare_face": "each element's outermost atom lies at a depth of 0.0 Å for Al and 0.0 Å for P", "hse06_gap_eV": 2.27, "r2scan_rvv10_gap_without_spin_orbit_coupling_eV": 1.86, "spin_orbit_coupling_included": false, "bare_ionisation_energy_eV": 6.11, "bare_electron_affinity_eV": 3.85}, "film": {"formula": "Sb2Se3", "space_group": "Pnma", "lattice_lengths_A": [11.993, 3.991, 11.636], "face": "(100)", "cells_in_the_ending": 1, "outer_planes_before_relaxing": "Se, SbSe at 0.9 Å, SbSe at 2.0 Å, SbSe at 3.0 Å", "on_the_relaxed_bare_face": "each element's outermost atom lies at a depth of 0.0 Å for Se and 0.9 Å for Sb", "note": "The lattice lengths are the unstrained crystal's, and the bare levels the strained film's.", "hse06_gap_eV": 1.34, "r2scan_rvv10_gap_without_spin_orbit_coupling_eV": 1.12, "spin_orbit_coupling_included": true, "bare_ionisation_energy_eV": 5.43, "bare_electron_affinity_eV": 4.09}, "fit": "2 cells of Sb₂Se₃(100) on 6 of AlP(100), with [010] along [01-1], in 89.6 Å² and 164 atoms; the film is strained by −0.4% and −3.2% in the plane and +2.0% along its normal", "values": {"valence_offset_eV": 0.36, "conduction_offset_eV": -0.56, "work_of_separation_J_per_m2": 0.5, "shortest_distance_across_A": 2.54, "interface_dipole_eV": -0.32, "alignment": "straddling (type I), with the lower conduction edge in Sb₂Se₃ and the higher valence edge in Sb₂Se₃"}, "standard_errors": {}, "definitions": {"valence_offset_eV": "The film's valence edge less the substrate's.", "conduction_offset_eV": "The film's conduction edge less the substrate's.", "work_of_separation_J_per_m2": "The energy to part the interface into two relaxed slabs, with the film still strained.", "shortest_distance_across_A": "The shortest distance between an atom of the substrate and one of the film.", "interface_dipole_eV": "How far joining raises the film's levels against the substrate's, from where a common vacuum level puts them."}, "search": ["the learned potential PET-MAD, with D3's dispersion, relaxed 32 placings of 2 pairs of endings, and has a work of separation of 0.54 J/m² for this one", "AlP(100) is made neutral by a partly filled outer plane, and ends, before relaxing and in 2 cells of its face, in Al, P₂ at 1.4 Å, Al₂ at 2.7 Å", "Sb₂Se₃ ends, before relaxing and in one cell of its face, in Se, SbSe at 0.9 Å, SbSe at 2.0 Å, SbSe at 3.0 Å"], "other_endings": ["in the same DFT with AlP ending in P, Al₂ at 1.4 Å, P₂ at 2.7 Å, which ranks 0.12 J/m² behind: valence offset +1.36 eV, conduction offset +0.44 eV, dipole −0.59 eV and work of separation 0.68 J/m², with a bare ionisation energy of 7.38 eV for AlP and Se–P nearest across (its joined cell's furthest atom, of Se, moved 1.72 Å; less sure, for states deep in a bare slab's gap, a rearranged joined cell and the start of a reaction or of mixing)"], "bonding": "shortest distance across 2.54 Å (Se–Al, the film's atom first); contacts within 1.17 times their covalent radii and 0.7 Å of both atoms' shortest: Se–Al 3.3 per nm² at 2.54–2.56 Å, Sb–P 1.1 per nm² at 2.58 Å", "structure": {"cell_A": [[0.0, 7.727, 0.0], [-11.59, -3.863, 0.0], [0.0, 0.0, 56.0]], "symbols": "Al P P Al Al P P Al Al P P Al Al P P Al Al P P Al Al P P Al Al P P Al Al P P Al Al P P Al Al P P Al Al P P Al Al P P Al Al P P Al Al P P Al Al P P Al Al P P Al Al P P Al Al P P Al Al P P Al Al P P Al Al P P Al Se Sb Se Se Sb Sb Se Se Sb Se Se Sb Se Se Sb Sb Se Se Sb Se Se Sb Se Se Sb Sb Se Se Sb Se Se Sb Se Se Sb Sb Se Se Sb Se Se Sb Se Se Sb Sb Se Se Sb Se Se Sb Se Se Sb Sb Se Se Sb Se Se Sb Se Se Sb Sb Se Se Sb Se Se Sb Se Se Sb Sb Se Se Sb Se", "substrate_atoms": 84, "positions_from_the_learned_potential_A": [[-5.79, 1.93, 6.72], [-9.66, 3.62, 6.69], [-5.79, 4.12, 6.69], [-7.73, 0.0, 8.1], [-7.73, 3.86, 8.1], [-7.74, -1.93, 9.49], [-7.71, 1.93, 9.49], [-9.66, -1.93, 10.86], [-9.66, 1.93, 10.84], [-9.66, 3.86, 12.22], [-5.8, 3.86, 12.22], [0.0, 0.0, 13.58], [-7.73, 3.86, 13.58], [-7.73, -1.93, 14.95], [-7.73, 1.93, 14.95], [-5.8, 1.93, 16.31], [-9.66, 1.93, 16.31], [-9.66, 3.86, 17.68], [-5.8, 3.86, 17.68], [-11.59, 3.86, 19.06], [-7.73, 3.86, 19.04], [-7.76, -1.97, 20.53], [-7.77, 1.97, 20.53], [-9.85, -1.88, 21.96], [-9.85, 1.88, 21.96], [-9.78, 3.86, 23.28], [-5.56, 3.86, 22.94], [-7.78, 3.86, 22.31], [-9.65, -1.93, 6.72], [-1.93, 3.62, 6.69], [-9.66, 0.25, 6.69], [-11.59, 3.86, 8.1], [-0.0, 3.86, 8.1], [-0.02, 5.79, 9.49], [-11.57, -1.93, 9.49], [-1.93, 5.8, 10.86], [-1.93, 1.93, 10.84], [-1.93, 3.86, 12.22], [-9.66, 0.0, 12.22], [-3.86, 3.86, 13.58], [0.0, 3.86, 13.58], [0.0, 5.8, 14.95], [0.0, 1.93, 14.95], [-9.66, -1.93, 16.31], [-1.93, 1.93, 16.31], [-1.93, 3.86, 17.68], [-9.66, 0.0, 17.68], [-3.86, 3.86, 19.04], [-0.0, 3.86, 19.04], [-0.0, 5.78, 20.37], [-0.0, 1.95, 20.37], [-1.92, 5.81, 21.76], [-1.92, 1.93, 21.76], [-2.24, 3.87, 23.08], [-9.62, -0.0, 23.39], [-0.21, 3.86, 24.03], [-1.93, 5.8, 6.72], [-5.79, -0.25, 6.69], [-1.93, 0.25, 6.69], [-3.86, 3.86, 8.1], [-3.86, -0.0, 8.1], [-3.88, 1.93, 9.49], [-3.85, 5.79, 9.49], [-5.79, 1.93, 10.86], [-5.8, 5.79, 10.84], [-5.8, 0.0, 12.22], [-1.93, 0.0, 12.22], [-7.73, 0.0, 13.58], [-3.86, 0.0, 13.58], [-3.86, 1.93, 14.95], [-3.86, 5.8, 14.95], [-1.93, 5.8, 16.31], [-5.8, 5.8, 16.31], [-5.8, 0.0, 17.68], [-1.93, -0.0, 17.68], [-7.73, 0.0, 19.08], [-3.85, -0.0, 19.01], [-3.83, 1.91, 20.33], [-3.83, 5.81, 20.34], [-5.68, 1.78, 21.76], [-5.67, -1.78, 21.76], [-5.94, 0.0, 23.23], [-1.66, 0.0, 23.07], [-3.75, 0.0, 23.91], [-9.44, 3.87, 49.31], [-11.15, 1.94, 48.4], [-6.34, 1.93, 48.48], [-1.66, 3.86, 47.23], [-7.62, 3.87, 47.22], [-3.85, 1.93, 46.23], [-10.17, 1.93, 46.02], [-5.37, 3.86, 45.11], [-0.51, 3.86, 44.9], [-2.36, 1.93, 44.05], [-8.16, 3.86, 43.08], [-6.35, 1.94, 42.26], [-11.12, 1.94, 42.09], [-4.38, 3.86, 41.13], [-9.72, 3.88, 40.89], [-2.07, 1.94, 40.12], [-7.41, 1.95, 39.88], [-0.67, 3.87, 38.92], [-5.45, 3.87, 38.75], [-3.63, 1.95, 37.93], [-9.42, 3.88, 36.95], [-11.24, 1.93, 36.15], [-6.47, 1.94, 35.97], [-1.62, 3.88, 35.01], [-7.86, 3.88, 34.77], [-3.92, 1.94, 34.0], [-10.18, 1.93, 33.76], [-5.33, 3.87, 32.81], [-0.54, 3.88, 32.63], [-2.36, 1.93, 31.81], [-8.12, 3.86, 30.84], [-6.12, 2.03, 29.99], [-11.15, 1.96, 29.79], [-4.54, 3.86, 28.8], [-9.59, 3.86, 28.68], [-1.57, 1.94, 27.98], [-7.47, 1.93, 27.7], [-0.21, 3.86, 26.54], [-5.51, 3.87, 25.52], [-3.71, 1.9, 25.62], [-9.44, 0.0, 49.31], [-11.15, -1.93, 48.4], [-6.34, -1.93, 48.48], [-1.66, -0.0, 47.23], [-7.62, 0.0, 47.22], [-3.85, 5.8, 46.23], [-10.17, -1.93, 46.02], [-5.37, 0.0, 45.11], [-0.51, 0.0, 44.9], [-2.36, 5.8, 44.05], [-8.16, 0.0, 43.08], [-6.35, -1.92, 42.26], [-11.12, -1.92, 42.09], [-4.38, -0.01, 41.13], [-9.72, 0.01, 40.89], [-2.07, 5.8, 40.12], [-7.41, -1.92, 39.88], [-0.67, 0.0, 38.92], [-5.45, 0.01, 38.75], [-3.63, 5.82, 37.93], [-9.42, 0.02, 36.95], [-11.24, -1.93, 36.15], [-6.47, -1.92, 35.97], [-1.62, 0.01, 35.01], [-7.86, 0.01, 34.77], [-3.92, 5.8, 34.0], [-10.18, -1.93, 33.76], [-5.33, 0.01, 32.81], [-0.54, 0.02, 32.63], [-2.36, 5.8, 31.81], [-8.11, -0.0, 30.97], [-6.12, -2.04, 29.99], [-11.16, -1.97, 29.79], [-4.26, -0.0, 28.95], [-9.26, -0.0, 28.7], [-1.56, 5.78, 27.98], [-7.47, -1.93, 27.7], [-0.63, -0.0, 26.51], [-5.51, 0.0, 26.67], [-3.71, 5.83, 25.62]], "relaxed_positions_A": [[-5.79, 1.93, 6.72], [-9.66, 3.62, 6.69], [-5.79, 4.12, 6.69], [-7.73, 0.0, 8.1], [-7.73, 3.86, 8.1], [-7.74, -1.93, 9.49], [-7.71, 1.93, 9.49], [-9.66, -1.93, 10.86], [-9.66, 1.93, 10.84], [-9.66, 3.86, 12.22], [-5.8, 3.86, 12.22], [0.0, 0.0, 13.58], [-7.73, 3.86, 13.58], [-7.73, -1.93, 14.95], [-7.73, 1.93, 14.95], [-5.8, 1.93, 16.31], [-9.66, 1.93, 16.31], [-9.66, 3.86, 17.68], [-5.8, 3.86, 17.68], [-11.59, 3.86, 19.06], [-7.73, 3.86, 19.04], [-7.77, -1.96, 20.54], [-7.77, 1.96, 20.54], [-9.85, -1.89, 21.97], [-9.85, 1.89, 21.97], [-9.77, 3.86, 23.32], [-5.56, 3.86, 22.96], [-7.78, 3.86, 22.32], [-9.65, -1.93, 6.72], [-1.93, 3.62, 6.69], [-9.66, 0.25, 6.69], [-11.59, 3.86, 8.1], [-0.0, 3.86, 8.1], [-0.02, 5.79, 9.49], [-11.57, -1.93, 9.49], [-1.93, 5.8, 10.86], [-1.93, 1.93, 10.84], [-1.93, 3.86, 12.22], [-9.66, 0.0, 12.22], [-3.86, 3.86, 13.58], [0.0, 3.86, 13.58], [0.0, 5.8, 14.95], [0.0, 1.93, 14.95], [-9.66, -1.93, 16.31], [-1.93, 1.93, 16.31], [-1.93, 3.86, 17.68], [-9.66, 0.0, 17.68], [-3.86, 3.86, 19.04], [-0.0, 3.86, 19.04], [0.01, 5.78, 20.38], [0.01, 1.95, 20.38], [-1.91, 5.8, 21.77], [-1.91, 1.92, 21.77], [-2.24, 3.86, 23.09], [-9.61, -0.0, 23.39], [-0.21, 3.86, 24.0], [-1.93, 5.8, 6.72], [-5.79, -0.25, 6.69], [-1.93, 0.25, 6.69], [-3.86, 3.86, 8.1], [-3.86, -0.0, 8.1], [-3.88, 1.93, 9.49], [-3.85, 5.79, 9.49], [-5.79, 1.93, 10.86], [-5.8, 5.79, 10.84], [-5.8, 0.0, 12.22], [-1.93, 0.0, 12.22], [-7.73, 0.0, 13.58], [-3.86, 0.0, 13.58], [-3.86, 1.93, 14.95], [-3.86, 5.8, 14.95], [-1.93, 5.8, 16.31], [-5.8, 5.8, 16.31], [-5.8, 0.0, 17.68], [-1.93, 0.0, 17.68], [-7.73, 0.0, 19.07], [-3.85, -0.0, 19.01], [-3.83, 1.91, 20.35], [-3.83, 5.81, 20.35], [-5.68, 1.78, 21.77], [-5.68, -1.78, 21.77], [-5.94, 0.0, 23.26], [-1.64, 0.0, 23.09], [-3.73, 0.0, 23.9], [-9.48, 3.86, 49.34], [-11.2, 1.93, 48.43], [-6.38, 1.93, 48.51], [-1.71, 3.86, 47.25], [-7.67, 3.86, 47.24], [-3.9, 1.93, 46.26], [-10.21, 1.93, 46.05], [-5.41, 3.86, 45.14], [-0.56, 3.86, 44.93], [-2.41, 1.93, 44.07], [-8.2, 3.86, 43.1], [-6.39, 1.94, 42.28], [-11.16, 1.94, 42.12], [-4.42, 3.86, 41.15], [-9.76, 3.87, 40.92], [-2.11, 1.94, 40.14], [-7.45, 1.95, 39.9], [-0.71, 3.87, 38.95], [-5.49, 3.87, 38.77], [-3.67, 1.95, 37.96], [-9.46, 3.88, 36.98], [-11.28, 1.93, 36.17], [-6.51, 1.94, 36.0], [-1.66, 3.88, 35.03], [-7.9, 3.87, 34.79], [-3.96, 1.94, 34.03], [-10.22, 1.93, 33.78], [-5.37, 3.87, 32.83], [-0.58, 3.88, 32.65], [-2.41, 1.93, 31.84], [-8.13, 3.86, 30.86], [-6.12, 2.03, 30.02], [-11.18, 1.97, 29.83], [-4.57, 3.86, 28.79], [-9.6, 3.86, 28.69], [-1.58, 1.95, 28.02], [-7.47, 1.92, 27.75], [-0.28, 3.86, 26.55], [-5.52, 3.86, 25.54], [-3.7, 1.91, 25.61], [-9.48, 0.0, 49.34], [-11.2, -1.93, 48.43], [-6.38, -1.93, 48.51], [-1.71, -0.01, 47.25], [-7.67, 0.0, 47.24], [-3.9, 5.79, 46.26], [-10.21, -1.94, 46.05], [-5.41, -0.0, 45.14], [-0.56, -0.0, 44.93], [-2.41, 5.8, 44.07], [-8.2, -0.0, 43.1], [-6.39, -1.93, 42.28], [-11.16, -1.92, 42.12], [-4.42, -0.01, 41.15], [-9.76, 0.01, 40.92], [-2.11, 5.8, 40.14], [-7.45, -1.92, 39.9], [-0.71, 0.0, 38.95], [-5.49, 0.0, 38.77], [-3.67, 5.82, 37.96], [-9.46, 0.02, 36.98], [-11.28, -1.93, 36.17], [-6.51, -1.92, 36.0], [-1.66, 0.01, 35.03], [-7.9, 0.01, 34.79], [-3.96, 5.8, 34.03], [-10.22, -1.94, 33.78], [-5.37, 0.01, 32.83], [-0.58, 0.02, 32.65], [-2.41, 5.8, 31.84], [-8.15, -0.0, 30.99], [-6.12, -2.04, 30.02], [-11.17, -1.97, 29.83], [-4.23, -0.0, 28.97], [-9.26, 0.0, 28.72], [-1.58, 5.78, 28.02], [-7.47, -1.92, 27.75], [-0.66, -0.0, 26.55], [-5.48, 0.0, 26.69], [-3.7, 5.82, 25.61]], "largest_force_eV_per_A": 0.038}, "notes_on_the_results": {"warnings": ["AlP's bare levels, and so the dipole, are those of its partly filled plane, and may be far from a real surface's. So may the line-up, where the crystals hardly bond.", "The joined cell has rearranged, moving an atom of Al in AlP by 2.2 Å, and another search could end elsewhere.", "Alone, the slab of AlP has rearranged, moving an atom of Al by 1.3 Å. Its bare levels are that slab's, and the work is measured against it."]}, "run_times": ["structure search with the learned potential PET-MAD and D3 (164 atoms): 437 s on 16 vCPUs (AMD EPYC).", "r²SCAN+rVV10 potentials and edges of a bulk crystal in our DFT code, 2 runs (2 to 20 atoms): 12 to 27 s each on 16 vCPUs (AMD EPYC).", "HSE06 band edges of a bulk crystal in our DFT code, 2 runs (2 to 20 atoms): 4 to 43 s each on 16 vCPUs (AMD EPYC).", "r²SCAN+rVV10 relaxation of a slab in our DFT code, 5 runs (80 to 164 atoms): 49 to 434 s each on 16 vCPUs (AMD EPYC, Intel Xeon).", "r²SCAN+rVV10 single point of a slab in our DFT code, 5 runs (80 to 164 atoms): 22 to 279 s each on 16 vCPUs (AMD EPYC, Intel Xeon)."]}